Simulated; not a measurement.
{"property": "local vibrational modes of a defect", "host": "polar orthorhombic HfO₂", "formula": "HfO2", "defect": "C on a site of O paired with Sc on a site of Hf", "symbol": "C_O–Sc_Hf", "charge": "+2", "space_group_of_the_host": "Pca2_1", "series": ["Local modes of C on a site of O paired with another defect, in polar orthorhombic HfO₂", "Local modes of C_O–Sc_Hf in polar orthorhombic HfO₂, by charge", "Local modes of C_O–Sc_Hf(+2) across hosts"], "method": "Every value is calculated by DFT, and not measured, in the plane-wave PAW program VASP 6.6.1, and is in the meta-GGA r²SCAN unless it's under another method's name. The cell has 96 sites, on the lattice of r²SCAN in our DFT code, with one mean-value k-point, a cutoff of 500 eV and the PAW files C_GW_new, Hf_sv_GW, O_GW_new and Sc_sv_GW. Its charge has a uniform background, and its forces no correction for that. Each run began with a rough one in PBEsol, from neutral atoms, whose mismatch in charge can set off a BRMIX warning there. The form and spin that it starts from were the lowest at this charge in HSE06, in a search of many sites, shapes and spins in our DFT code, on an earlier build, in which this charge is stable for some Fermi levels. That leaves out states whose carrier spreads into the host's bands. Such a search misses a lower form in about 4% of cases. r²SCAN relaxed that start, and moved the light atom (C#1) by ±0.02 Å along three axes. The other force constants began as the perfect supercell's in r²SCAN, with guessed springs for new bonds. Those that a local mode needs were then calculated, by further moves along it, until at least 95% of it lay along calculated moves. That analysis is by our own code. To compare methods, the screened hybrid HSE06 and the GGAs PBEsol and RPBE were each set to relax the defect in that cell, and to move it there along the highest of those modes, up to three (only the highest of a degenerate set), allowing for a small change in their shape. All keep that one lattice. Each method's own would change its values. There is no dispersion term, spin–orbit coupling, temperature or zero-point expansion of the lattice.", "lab_check": "For modes of heavier atoms, r²SCAN passed a check against 45 measured lines in semiconductors, with none in an oxide. It found no mode for one. Its harmonic values of the rest were 2.0% off on average and 9% at worst, and its changes between defects in one host were 8% off, with the right sign in 269 of the 270 that were over 3%. HSE06 was about 2% off, and PBEsol and RPBE 3 to 4% too low. Over both H and heavier atoms, 45 isotope shifts were 4.6% off. Most of the measured lines were read in abstracts, reviews and tables, and no mode in a gap of the host's bands was among them.", "known_error": "In 95 defects in oxides, nitrides and other crystals with wide gaps, a cell of about twice this size changed local modes by 0.5% on average and 2.6% at most, but for one that relaxed otherwise. A 2×2×2 k-mesh changed those of about 120 defects by 0.2% on average and 3% at most. Harder PAW files at 950 eV changed 115 defects' modes by 0.5% on average and 7% at most. Moving every atom changed three defects' by at most 0.2%. A mode near a band's edge can count as local in one cell and not in another, and one can be missed if it's weakly localised, above all in a gap, or if it lies mostly on a displaced neighbour. Under 1,000 cm⁻¹ HSE06's values, which come from its forces, are now and then rough. ", "definitions": "A local mode here lies outside the perfect crystal's phonon bands (over 1% above their top, or in a gap and 2.5% clear of them), and has at least 30% of its kinetic energy on the light atoms and their neighbours. The defect's other atoms may have modes of their own, which are given apart, and only where they were calculated and lie over 2% above the bands. The point group is that of the atoms within about 3 Å of the defect, to 0.05 Å. Modes that it makes degenerate are given as one, at their mean, since the cell's shape and its k-points can split them, and can lower the point group too. Wavenumbers are harmonic unless they're called anharmonic, and are for each element's commonest isotope. Whether a mode shows in infrared absorption or Raman scattering isn't calculated. A light atom's force constants and own wavenumbers are with every other atom held, along its three principal axes, and aren't lines of a spectrum. Its quartiles are those of the wavenumbers among which its kinetic energy along that axis is shared once all atoms move. Inside the host's bands these are rough, since they rest mostly on the perfect crystal's force constants, and are no sharp lines. A small v is a vacancy.", "structure_in_r²SCAN": {"shape": "One Sc lies 0.46 Å from a 7-fold site of Hf, with 6 O at 1.99 to 2.28 Å and 1 C at 2.20 Å. One C lies between the sites, with 2 O at 1.40 to 1.41 Å, 1 Sc at 2.20 Å and 1 Hf at 2.28 Å. A 3-fold site of O is empty, 2.47 Å from the Sc and 1.36 Å from the C. Those two atoms are 2.20 Å apart.", "point_group": "C1", "atoms_Å": {"C#1": "0.000 0.000 0.000", "O#2": "-1.217 -0.130 -0.674", "O#3": "-0.282 0.395 1.328", "Sc#4": "-0.980 1.961 -0.173", "Hf#5": "1.865 -1.312 -0.093"}, "largest_force_left_eV/Å": 0.007}, "electrons_in_r²SCAN": {"net_spin_μB": 1, "moments_in_the_atoms'_spheres_μB": {"C#1": 0.35, "O#2": 0.08, "O#3": 0.07, "Sc#4": 0.08}, "least_gap_within_one_spin_at_the_k_point_eV": 2.91, "energies_of_other_net_spins_above_it_unrelaxed_eV": {"3 μB": 4.57}}, "top_of_the_host's_phonon_bands_in_r²SCAN": "786 cm⁻¹, from the force constants of a perfect cell of 144 sites. Those lack the long-range field of the longest longitudinal optical waves, which may lie higher, or in a gap. Without that field a gap among the optical bands can also close, and a mode in it then isn't listed.", "local_modes": [{"r²SCAN_wavenumber_cm⁻¹": 1069, "degeneracy": 1, "lies": "36% above the host's phonon bands", "shares_of_its_kinetic_energy": {"C#1": 0.68, "O#2": 0.2, "O#3": 0.11}, "moves_for_a_longest_of_1": {"C#1": "0.95 -0.22 -0.20", "O#2": "-0.44 -0.06 -0.13", "O#3": "-0.18 0.04 0.30"}, "changes_of_bonds_with_those_moves": {"C#1–O#2": 1.17, "C#1–O#3": 0.77, "C#1–Sc#4": 0.63, "C#1–Hf#5": -0.93}, "isotopes_in_r²SCAN": [{"change": "¹³C in place of ¹²C at C#1", "wavenumber_cm⁻¹": 1041, "shift_cm⁻¹": -28.3}], "by_method_cm⁻¹": {"r²SCAN": 1069, "HSE06": 1119, "PBEsol": 1072, "RPBE": 1055}, "methods'_range_as_%_of_their_mean": 5.9}, {"r²SCAN_wavenumber_cm⁻¹": 891, "degeneracy": 1, "lies": "13% above the host's phonon bands", "motion": "C#1 moves to and fro between O#2 and O#3, lengthening one distance as it shortens the other: an asymmetric stretch.", "shares_of_its_kinetic_energy": {"C#1": 0.59, "O#3": 0.2, "O#2": 0.14}, "moves_for_a_longest_of_1": {"C#1": "-0.24 -0.26 -0.94", "O#2": "0.31 0.11 0.27", "O#3": "-0.14 0.10 0.47", "Sc#4": "-0.02 -0.02 -0.05"}, "changes_of_bonds_with_those_moves": {"C#1–O#2": -1.09, "C#1–O#3": 1.41}, "isotopes_in_r²SCAN": [{"change": "¹³C in place of ¹²C at C#1", "wavenumber_cm⁻¹": 871, "shift_cm⁻¹": -20.3}], "by_method_cm⁻¹": {"r²SCAN": 891, "HSE06": 962, "PBEsol": 919, "RPBE": 881}, "methods'_range_as_%_of_their_mean": 8.9}], "light_atoms_in_r²SCAN": [{"atom": "C#1", "neighbours_Å": {"O#2": 1.397, "O#3": 1.413, "Sc#4": 2.199, "Hf#5": 2.282}, "principal_axes": [{"axis": "-0.94 0.29 0.20", "force_constant_eV/Å²": 37.4, "own_wavenumber_cm⁻¹": 920, "quartiles_cm⁻¹": [640, 1070, 1070]}, {"axis": "0.28 0.27 0.92", "force_constant_eV/Å²": 23.0, "own_wavenumber_cm⁻¹": 722, "quartiles_cm⁻¹": [290, 890, 890]}, {"axis": "0.21 0.92 -0.34", "force_constant_eV/Å²": 12.9, "own_wavenumber_cm⁻¹": 540, "quartiles_cm⁻¹": [440, 560, 610]}]}], "bonds_by_method_Å": {"mean from C#1 to O#2 and O#3": {"r²SCAN": 1.405, "HSE06": 1.392, "PBEsol": 1.398, "RPBE": 1.411}}, "host_crystal": {"primitive_cell_Å": ["0.0000 5.0301 0.0000", "0.0000 0.0000 5.0588", "5.2461 0.0000 0.0000"], "supercell_matrices": {"96 sites": [[0, 0, 2], [1, 2, 0], [-2, 0, 1]]}}, "run_times": ["r²SCAN relaxation, force constants and local modes, in VASP, in the small cell (96 atoms): 4,235 s on 32 vCPUs (AMD EPYC).", "HSE06 relaxation and displacements, in VASP, in the small cell (96 atoms): 15,585 s on 32 vCPUs (AMD EPYC).", "PBEsol relaxation and displacements, in VASP, in the small cell (96 atoms): 1,696 s on 32 vCPUs (AMD EPYC).", "RPBE relaxation and displacements, in VASP, in the small cell (96 atoms): 1,842 s on 32 vCPUs (AMD EPYC).", "r²SCAN single point at another spin, in VASP, in the small cell (96 atoms): 292 s on 32 vCPUs (AMD EPYC)."]}